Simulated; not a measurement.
{"property": "nucleation of a metal on a surface: a small cluster, flat against heaped", "metal": "Ru", "atoms": 2, "substrate": "bare wurtzite ZnO(10-10)", "series": ["Ru clusters on bare wurtzite ZnO(10-10), by the number of atoms", "Clusters of 2 atoms on bare wurtzite ZnO(10-10), by the metal", "Clusters of 2 Ru atoms, by the substrate"], "slab": "The slab was cut from the bulk crystal, with 4 bilayers, of which the lowest 2 are held. Its back is bare and relaxed. Its cell has 128 atoms.", "method": "Plane-wave PAW DFT, with a dipole correction, a 2×2 k-mesh shifted off Γ and 0.03 eV of Gaussian smearing, from which the energies are extrapolated to none. r²SCAN+rVV10 (cutoff 570 eV) chose the structures. PBEsol (510 eV) and rev-vdW-DF2 (510 eV) relaxed those again wherever they give a value, with no wider search. All are on r²SCAN+rVV10's lattice. HSE06+D3(BJ) (510 eV) gives single points on r²SCAN+rVV10's structures. In the DFT code each final energy had a search for lower electronic states with collinear spins, which doesn't try every magnetic order. There is no spin–orbit, zero-point or thermal term, and no vibrations were calculated. The free atom is in each method's lowest state, which needn't be the real atom's.", "search": "The learned potentials PET-MAD-S v1.6.0 and PET-OMat-S v1.0.0 (with D3) and a third one relaxed 350 random, grown and altered starts, and any that split or came within 4.3 Å of its periodic image was dropped. r²SCAN+rVV10 at 450 eV on a 1×1 k-mesh shifted off Γ began to relax 12 of their low structures, and went on with 2, of which 2 had the full settings. A potential also chose some of the relaxations' steps, but every structure here ends on DFT's own forces (at most 0.06 eV/Å, or 0.08 in the other relaxed methods). In PBEsol the lone adatom is a lower one, at another site or spin than the one that is printed, from a separate search for its diffusion in the same cell. The clusters had no such search, so that is left out of the agreement on the binding's sign.", "definitions": "A cluster is heaped if an atom sits on top of others, or stands over 1.2 Å above one and clearly further from the slab, so an upright one counts. Any other is called flat, and can be tilted, puckered or even three-dimensional. Either may be a saddle. One under which a bond of the slab has parted counts apart, as reacted. Reactions, alloying and defects weren't searched for. But for their difference, the energies are of the lower of flat and heaped, and a positive binding is a gain.", "known_errors": "This method missed our own marks against measurements. In r²SCAN+rVV10, dimers' binding on metals had a median error of 47% (0.09 eV; always guessing the measured median gives 34%), too strong in 6 of 14, with the right sign in 10 of 11 changes over 0.1 eV. Lone atoms' binding, nearly all on metals, had a median error of 26% (0.53 eV; always guessing the measured median gives 15%), too strong in 21 of 26, with the right sign in 48 of 62 changes over 0.1 eV. Whether the flat cluster of six is the lower gave the observed wetting in 50 of 59 pairs, and wrongly said 'wets' in 9 and 'does not wet' in 0, while guessing that metals alone are wetted gets 50. No nitride, silica or passivated face was among these. A search of twice the effort from another seed, on 25 random pairs of this sort, ended over 0.1 eV lower for 8 of 129 structures and as much higher for 1 (by at most 1.2 eV, or 11% of that one's binding against free atoms). It found 6 forms that the first hadn't, and missed 3. With a denser mesh (and a metal one layer thicker) or a wider sheet, the binding per atom of 12 clusters of four against free atoms moved by at most 0.09 eV (2%). Heaped less flat moved by at most 0.11 eV (10% of its mean size), but for one case whose new search missed the lowest heap, by 2.0 eV.", "doubts": ["Some of these results are doubtful; see the notes after them."], "energies_eV": {"binding per atom, against lone adatoms": {"r²SCAN+rVV10": 1.08, "PBEsol": 1.57, "rev-vdW-DF2": 1.48, "HSE06+D3(BJ)": 0.92}, "binding of the last atom, against a lone adatom": {"r²SCAN+rVV10": 2.17, "PBEsol": 3.14, "rev-vdW-DF2": 2.97, "HSE06+D3(BJ)": 1.84}, "energy per atom over the bulk metal": {"r²SCAN+rVV10": 3.24, "PBEsol": 3.62, "rev-vdW-DF2": 3.3}, "binding per atom, against free atoms": {"r²SCAN+rVV10": 3.43, "PBEsol": 4.14, "rev-vdW-DF2": 3.86, "HSE06+D3(BJ)": 2.89}}, "agreement_on_the_sign": {"binding per atom, against lone adatoms": "all 3 methods agree"}, "forms_not_found": {"heaped": "The potentials' search gave no heaped structure, so DFT tried none."}, "reacted_over_the_lowest_intact_in_r²SCAN+rVV10_eV": -0.63, "structures_in_r²SCAN+rVV10": {"surface_cell_ang": [[12.9, 0.0], [0.0, 10.39]], "flat": {"shape": "a line", "raised_atoms": 0, "distances_between_neighbours_ang": [2.16], "each_atom's_nearest_in_the_slab_ang": ["O 2.03", "O 2.03"], "heights_over_the_clean_slab's_highest_atom_but_H_ang": [1.59, 1.59], "largest_move_of_a_slab_atom_but_H_ang": 0.52, "bader_charge_e": 0.42, "atoms'_Hirshfeld_moments_muB": [1.9, 1.9], "moment_of_the_cell_muB": 4.0, "highest_filled_and_lowest_empty_level_on_the_mesh_from_the_vacuum_eV": [-4.97, -4.04], "binding_within_the_cluster_lifted_off_and_frozen_eV": 2.81, "binding_of_that_frozen_cluster_to_the_slab_eV": 4.06, "distance_to_its_periodic_image_ang": 10.4, "atoms_from_its_middle_ang": ["Ru -1.08 0.00 0.00", "Ru 1.08 0.00 0.00"], "nearest_slab_atoms_ang": ["O -1.61 -1.20 -1.55", "O 1.59 -1.20 -1.56", "Zn 1.51 2.06 -1.46", "Zn -1.52 2.06 -1.46", "Zn -0.01 -0.43 -2.60", "O -0.01 1.48 -2.68", "Zn 3.27 -0.50 -2.46", "Zn -3.29 -0.50 -2.45"]}, "reacted": {"shape": "a line", "distances_between_neighbours_ang": [2.72], "each_atom's_nearest_in_the_slab_ang": ["O 1.83, O 2.09", "O 1.83, O 2.08"], "heights_over_the_clean_slab's_highest_atom_but_H_ang": [1.27, 1.27], "slab_bonds_parted": {"O–Zn": 3}, "largest_move_of_a_slab_atom_but_H_ang": 2.49, "bader_charge_e": 0.8, "atoms'_Hirshfeld_moments_muB": [1.2, -1.2], "moment_of_the_cell_muB": 0.0, "highest_filled_and_lowest_empty_level_on_the_mesh_from_the_vacuum_eV": [-4.96, -4.43], "distance_to_its_periodic_image_ang": 10.2, "atoms_from_its_middle_ang": ["Ru -1.36 0.00 0.00", "Ru 1.36 0.00 0.00"], "nearest_slab_atoms_ang": ["O 0.00 0.20 1.22", "O 3.12 0.17 -1.10", "O -3.12 0.17 -1.10", "Zn 1.42 0.76 -2.28", "Zn -1.42 0.76 -2.28", "Zn 0.00 -1.66 -1.35", "Zn 3.05 -1.74 -1.39", "Zn -3.05 -1.74 -1.40"]}}, "states_in_HSE06+D3(BJ)": {"flat": {"moment_of_the_cell_muB": 4.0, "highest_filled_and_lowest_empty_level_on_the_mesh_from_the_vacuum_eV": [-5.04, -3.52]}, "clean slab": {"band_edges_from_the_vacuum_on_a_2x2_mesh_through_Gamma_eV": [-6.7, -4.17]}}, "lone_adatom": {"binding_against_the_free_atom_eV": {"r²SCAN+rVV10": 2.35, "PBEsol": 2.58, "rev-vdW-DF2": 2.37, "HSE06+D3(BJ)": 1.97}, "in_r²SCAN+rVV10": {"each_atom's_nearest_in_the_slab_ang": ["O 2.29, O 2.29, Zn 2.62"], "heights_over_the_clean_slab's_highest_atom_but_H_ang": [1.26], "largest_move_of_a_slab_atom_but_H_ang": 0.44, "bader_charge_e": 0.42, "atoms'_Hirshfeld_moments_muB": [3.3], "moment_of_the_cell_muB": 4.0, "highest_filled_and_lowest_empty_level_on_the_mesh_from_the_vacuum_eV": [-4.92, -4.07]}}, "free_atom's_unpaired_electrons": {"r²SCAN+rVV10": 4.0, "PBEsol": 4.0, "rev-vdW-DF2": 4.0, "HSE06+D3(BJ)": 4.0}, "bulk_metal_cohesive_energy_eV": {"r²SCAN+rVV10": 6.67, "PBEsol": 7.77, "rev-vdW-DF2": 7.16}, "clean_slab_in_r²SCAN+rVV10": {"band_edges_from_the_vacuum_on_a_2x2_mesh_through_Gamma_eV": [-5.91, -4.65]}, "notes_on_the_results": {"doubts": ["With 1 and 2 Ru a reacted structure lies lower in r²SCAN+rVV10, so the intact ones that the energies use are only metastable."]}, "run_times": ["relaxations with a learned potential, and not DFT, 5 runs (129 to 130 atoms): 1 to 15 s each on one shared H100.", "search for a cluster's structures on the learned potential PET-MAD-S v1.6.0, 2 runs (129 to 130 atoms): 239 to 1,049 s each on 8 vCPUs (AMD EPYC, Intel Xeon).", "search for a cluster's structures on the learned potential PET-OMat-S v1.0.0, 2 runs (129 to 130 atoms): 197 to 376 s each on 8 vCPUs (AMD EPYC, Intel Xeon).", "r²SCAN+rVV10 points of a first look at a cluster, in the DFT code, 11 runs (129 to 130 atoms): 223 to 1,161 s each on 8 vCPUs (AMD EPYC, Intel Xeon).", "r²SCAN+rVV10 points of a first look at a cluster (first steps chosen on PET-MAD-S v1.6.0, corrected to them), in the DFT code, 4 runs (129 to 130 atoms): 265 to 963 s each on 8 vCPUs (AMD EPYC, Intel Xeon).", "r²SCAN+rVV10 points of a first look at a cluster (first steps chosen on PET-OMat-S v1.0.0, corrected to them), in the DFT code, 6 runs (129 to 130 atoms): 310 to 1,401 s each on 8 vCPUs (AMD EPYC, Intel Xeon).", "r²SCAN+rVV10 points that relax a cluster (first steps chosen on PET-OMat-S v1.0.0, corrected to them), in the DFT code, 3 runs (129 to 130 atoms): 229 to 275 s each on 8 vCPUs (AMD EPYC, Intel Xeon).", "r²SCAN+rVV10 points that relax a cluster (first steps chosen on PET-MAD-S v1.6.0, corrected to them), in the DFT code, 2 runs (129 to 130 atoms): 482 to 592 s each on 8 vCPUs (Intel Xeon).", "r²SCAN+rVV10 points that relax a cluster, with the search for lower states (first steps chosen on PET-OMat-S v1.0.0, corrected to them), in the DFT code, 3 runs (129 to 130 atoms): 377 to 766 s each on 16 vCPUs (AMD EPYC).", "r²SCAN+rVV10 points that relax a cluster, with the search for lower states (first steps chosen on PET-MAD-S v1.6.0, corrected to them), in the DFT code, 2 runs (129 to 130 atoms): 373 to 1,992 s each on 16 vCPUs (AMD EPYC).", "PBEsol points that relax a cluster, with the search for lower states (first steps chosen on PET-OMat-S v1.0.0, corrected to them), in the DFT code, 2 runs (129 to 130 atoms): 280 to 749 s each on 16 vCPUs (AMD EPYC, Intel Xeon).", "rev-vdW-DF2 points that relax a cluster, with the search for lower states (first steps chosen on PET-OMat-S v1.0.0, corrected to them), in the DFT code, 2 runs (129 to 130 atoms): 226 to 1,063 s each on 16 vCPUs (AMD EPYC, Intel Xeon).", "HSE06+D3(BJ) single point of a cluster on its slab, with the search for lower states, in the DFT code, 2 runs (129 to 130 atoms): 104 to 167 s each on one H200.", "r²SCAN+rVV10 single points of a cluster lifted off its slab, with the search for lower states, in the DFT code (2 atoms): 350 s on 8 vCPUs (Intel Xeon).", "r²SCAN+rVV10 relaxation of a clean slab (128 atoms): 218 s on 16 vCPUs (AMD EPYC).", "test of whether clusters break a slab's bonds, on the learned potential PET-MAD-S v1.6.0 (132 atoms): 207 s on 4 vCPUs (AMD EPYC).", "test of whether clusters break a slab's bonds, on the learned potential PET-OMat-S v1.0.0 (132 atoms): 159 s on 4 vCPUs (AMD EPYC).", "drawing of a cluster's random starts, 14 runs (129 to 134 atoms): 2 to 3 s each on 4 vCPUs (AMD EPYC).", "r²SCAN+rVV10 points that relax a cluster, in the DFT code (129 atoms): 76 s on 8 vCPUs (AMD EPYC).", "PBEsol relaxation of a clean slab, 2 runs (128 atoms): 20 to 244 s each on 16 vCPUs (AMD EPYC).", "rev-vdW-DF2 relaxation of a clean slab, 2 runs (128 atoms): 34 to 273 s each on 16 vCPUs (AMD EPYC).", "r²SCAN+rVV10 single point of a clean slab, with the search for lower states, in the DFT code (128 atoms): 152 s on 16 vCPUs (AMD EPYC).", "r²SCAN+rVV10 states of a free atom in the DFT code (1 atoms): 60 s on 8 vCPUs (AMD EPYC).", "r²SCAN+rVV10 relaxation of a bulk metal in the DFT code (2 atoms): 21 s on 8 vCPUs (AMD EPYC).", "r²SCAN+rVV10 single point of a clean slab, for its band edges, in the DFT code (128 atoms): 11 s on one H200.", "PBEsol single point of a clean slab, with the search for lower states, in the DFT code (128 atoms): 90 s on 16 vCPUs (AMD EPYC).", "PBEsol states of a free atom in the DFT code (1 atoms): 14 s on 8 vCPUs (AMD EPYC).", "PBEsol relaxation of a bulk metal in the DFT code (2 atoms): 10 s on 8 vCPUs (AMD EPYC).", "rev-vdW-DF2 single point of a clean slab, with the search for lower states, in the DFT code (128 atoms): 140 s on 16 vCPUs (AMD EPYC).", "rev-vdW-DF2 states of a free atom in the DFT code (1 atoms): 30 s on 8 vCPUs (AMD EPYC).", "rev-vdW-DF2 relaxation of a bulk metal in the DFT code (2 atoms): 11 s on 8 vCPUs (AMD EPYC).", "HSE06+D3(BJ) single point of a clean slab, with the search for lower states, in the DFT code (128 atoms): 55 s on one H200.", "HSE06+D3(BJ) states of a free atom in the DFT code (1 atoms): 48 s on 8 vCPUs (AMD EPYC).", "HSE06+D3(BJ) single point of a clean slab, for its band edges, in the DFT code (128 atoms): 12 s on one H200."]}